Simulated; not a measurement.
{"series": "Core-level shifts of the host's atoms around a guest on a site of In next to an interstitial F in crystalline InGaZnO₄, with Ga and Zn ordered in rows", "what_changes": "the guest and the charge, and with them at times the shape or the kind of site", "about": "These values are gathered from the members' own records, and the series may have further members that aren't given here. A pair of members is compared in the methods that have both. The methods disagree on it if two put it in opposite orders, each by more than any stated margin, and it's otherwise too close to tell if one is within that margin. Signs are counted likewise. A percentage is null where the mean size is within the margin. Agreement between methods doesn't show that they're right.", "quantities": [{"quantity": "the O 1s shift of any O that is bonded to H, or else of the defect's own O, or else of the one whose bonds it changes most, or if our count of bonds finds none, of the one within 5.5 Å that has the largest initial-state shift, against its own site in the perfect crystal (or, if it's on none, the mean of the sites), in eV", "methods_and_checks": ["Each is a ΔSCF shift in VASP, with a whole core hole, on r²SCAN's structure in a cell of 168 sites, and is positive for a higher binding energy. A small v is a vacancy. This method missed its lab check: r²SCAN's shifts of hosts' atoms were a mean 56% off those measured for the same bonds at surfaces, at interfaces and in films, mostly too large at charged defects and too small at neutral ones, and its shifts of guests were 89% off. That of Si–H in silicon had the wrong sign, and no metal's line was checked."], "members": [{"member": "Hf_In–F_i(0)", "note": "The O is on or near a site of its own, 2.1 Å from the nearest part of the defect, and has 1 Zn at 2.03 Å, 2 In at 2.05 to 2.21 Å, 1 Hf at 2.12 Å and 1 F at 2.27 Å. The site of In that holds Hf is of kind 1 of 2, which has 6 O at 2.17 to 2.23 Å in the perfect crystal. Another O's initial-state shift in r²SCAN is the other way, +0.42 eV against this one's -0.46.", "r²SCAN": -0.31, "HSE06": -0.31, "PBEsol": -0.27}, {"member": "W_In–F_i(+2)", "note": "The O is on or near a site of its own, 1.8 Å from the nearest part of the defect, and has 1 W at 1.75 Å, 1 Zn at 2.08 Å and 1 F at 2.24 Å. The site of In that holds W is of kind 1 of 2, which has 6 O at 2.17 to 2.23 Å in the perfect crystal.", "r²SCAN": 1.22, "HSE06": 1.33, "PBEsol": 1.11}], "agreement": {"margin": 0.1, "all methods": {"on_each_member's_sign": {"agree": 2, "disagree": 0}, "on_each_pair's_order": {"agree": 1, "disagree": 0}}, "HSE06 against r²SCAN": {"on_each_member's_sign": {"agree": 2, "disagree": 0}, "on_each_pair's_order": {"agree": 1, "disagree": 0}, "mean_difference": 0.055, "mean_absolute_difference_as_percent_of_the_mean_size": 7.2, "mean_absolute_difference_in_changes_between_members_as_percent_of_their_mean_size": 7.2}, "PBEsol against r²SCAN": {"on_each_member's_sign": {"agree": 2, "disagree": 0}, "on_each_pair's_order": {"agree": 1, "disagree": 0}, "mean_difference": -0.035, "mean_absolute_difference_as_percent_of_the_mean_size": 9.8, "mean_absolute_difference_in_changes_between_members_as_percent_of_their_mean_size": 9.8}}}]}